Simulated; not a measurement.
{"material": "Immm Nb₃B₄(101) on R-3m Ge₄As₂Te₇(0001)", "family": "metals on semiconductors and insulators", "design": {"substrate": "Ge4As2Te7", "film": "Nb3B4", "fit": 1}, "method": "One abrupt interface between two stoichiometric slabs in vacuum, at 0 K, with the film strained to the substrate. Indices are on the axes of each space group's standard setting. Each crystal was relaxed beforehand in r²SCAN+rVV10 in VASP. The learned potential PET-MAD ranked its faces and endings, and with D3 chose the arrangement, and but for magnetic metals and some other magnets set the film's thinning and inner displacements and each slab's far face, which DFT holds as they are. r²SCAN+rVV10 in our DFT code (PAW, 480 eV, dipole correction) relaxed up to 6 Å on each side of the interface, and the same atoms of each slab alone, for up to three pairs of endings. The values are those of the pair with the highest work of separation less the cost of its two cuts, which is the potential's less what the bare slabs gain in DFT. Band edges are those of the unstrained bulk crystals in HSE06, plus any spin–orbit shift, lined up by the atoms' potentials in each slab's middle, and followed to the interface along any field there. The spin–orbit shifts of Ge₄As₂Te₇ are HSE06's own, on that build. They're how far the whole zone's edges move, against the mean potential, when the coupling is turned on.", "check_against_measurements": {"summary": "The barriers were compared with published measurements on 249 pairs, whatever face was measured and with a pair's two barriers related by its measured gap, and were 0.45 eV off for electrons and 0.53 for holes (root mean square), with the largest misses on wide gaps. Their differences between two substrates under one metal beat predicting none, though for electrons only narrowly without the gaps of over 5 eV, but those between two metals on one substrate didn't: they were 0.44 eV off against 0.38, though 70% of those measured at 0.2 eV or more had the right sign. The works were compared with those of 62 pairs, mostly from liquid drops on ceramics or glass and then raised by 28% (the median by which the solid metals' calculated surface energies exceed their liquids' measured surface tensions), and were 0.76 J/m² too high on average, most of all on nitrides, SiC and diamond, and their differences were worse than predicting none (1.04 against 0.54 J/m²). The dipole is unchecked. Where two metals' barriers were calculated to differ by 0.65 eV or more, the measured difference was typically a third of that, so a ranking of metals is the calculation's, and may not hold in real contacts. The 25 electron barriers that were calculated at 0.6 eV or less, with 1.5 eV or more for holes, were 0.5 eV too low on average. About a fifth of the library was added after this comparison: most of its magnets, ordered alloys and semimetals, every crystal of over 24 atoms, and those with Pr, Nd or a noble gas. Eleven electron barriers with those metals, seven of them Cr's, were then 0.77 eV off, or 0.43 without Cr on BN, which was 2.2 eV too low. Three more were stopped unfinished.", "properties": {"electron barrier": {"bar": "missed, with an error in a change of substrate of 0.63 eV, against a bar of 0.40 and 1.31 for predicting no change", "least_change_taken_as_resolved": "0.65 eV"}, "hole barrier": {"bar": "missed, with an error in a change of substrate of 0.80 eV, against a bar of 0.40 and 1.71 for predicting no change", "least_change_taken_as_resolved": "0.8 eV"}}, "failed": {"a barrier's change between two metals on one substrate": "an error of 0.44 eV, against a bar of 0.40 and 0.38 for predicting no change", "work of separation": "an error in a change of 1.04 J/m², against a bar of 0.45 and 0.54 for predicting no change"}}, "known_limit": "Against measurements of liquid metals on crystals with a gap, this method's works of separation did worse than predicting no change. They are those of ideal, clean faces, and can be many times the measured ones, above all on diamond, SiC and nitrides. Our DFT code often warns that a k-mesh, which is shifted off Γ, lacks the crystal's symmetry. For 107 bulk crystals with that warning, the HSE06 gaps were within 0.1 eV of VASP's. Its effect on the slabs is untested.", "warnings": ["Nothing tests how far the two crystals would react in time, or whether this interface could be grown. Other faces, endings or oxygen contents can give very different values."], "caution": "Some of these results are doubtful; see the notes after them.", "substrate": {"formula": "Ge4As2Te7", "space_group": "R-3m", "lattice_lengths_A": [4.142, 4.142, 70.963], "face": "(0001)", "cells_in_the_ending": 1, "outer_planes_before_relaxing": "Te, As at 1.5 Å", "on_the_relaxed_bare_face": "each element's outermost atom lies at a depth of 0.0 Å for Te, 1.5 Å for As and 5.0 Å for Ge", "hse06_gap_eV": 0.12, "r2scan_rvv10_gap_without_spin_orbit_coupling_eV": 0.11, "spin_orbit_coupling_included": true, "bare_ionisation_energy_eV": 4.47, "bare_electron_affinity_eV": 4.35}, "film": {"formula": "Nb3B4", "space_group": "Immm", "lattice_lengths_A": [3.141, 3.298, 14.069], "face": "(101)", "cells_in_the_ending": 1, "outer_planes_before_relaxing": "Nb, B at 0.4 Å, B at 0.8 Å, Nb at 1.1 Å", "on_the_relaxed_bare_face": "each element's outermost atom lies at a depth of 0.0 Å for Nb and 0.4 Å for B", "note": "The lattice lengths are the unstrained crystal's, and the bare levels the strained film's.", "bare_work_function_eV": 4.04}, "fit": "5 cells of Nb₃B₄(101) on 8 of Ge₄As₂Te₇(0001), with [15-1] along [41-50], in 118.9 Å² and 244 atoms; the film is strained by +0.5% and −0.5% in the plane and +0.1% along its normal", "values": {"electron_barrier_eV": 0.28, "hole_barrier_eV": -0.15, "work_of_separation_J_per_m2": 2.27, "shortest_distance_across_A": 2.24, "interface_dipole_eV": -0.59}, "standard_errors": {"electron_barrier_eV": 0.2, "hole_barrier_eV": 0.2, "interface_dipole_eV": 0.2}, "definitions": {"electron_barrier_eV": "The substrate's conduction edge less the Fermi level.", "hole_barrier_eV": "The Fermi level less the substrate's valence edge.", "work_of_separation_J_per_m2": "The energy to part the interface into two relaxed slabs, with the film still strained.", "shortest_distance_across_A": "The shortest distance between an atom of the substrate and one of the film.", "interface_dipole_eV": "How far joining raises the film's levels against the substrate's, from where a common vacuum level puts them.", "standard_errors": "Rough allowances for tied endings, a field in a slab, charge in r²SCAN's bands or a semimetal's gap on the k-mesh. They aren't statistical, and leave out the method's own error."}, "search": ["the learned potential PET-MAD, with D3's dispersion, relaxed 48 placings of 3 pairs of endings, and has a work of separation of 2.47 J/m² for this one", "Ge₄As₂Te₇ ends, before relaxing and in one cell of its face, in Te, As at 1.5 Å", "Nb₃B₄ ends, before relaxing and in one cell of its face, in Nb, B at 0.4 Å, B at 0.8 Å, Nb at 1.1 Å"], "other_endings": ["in the same DFT with Nb₃B₄ ending in B, Nb at 0.4 Å, B at 0.8 Å, Nb at 1.4 Å, which ranks 1.09 J/m² behind: electron barrier −0.04 eV, hole barrier 0.17 eV, dipole +0.38 eV and work of separation 1.18 J/m², with a bare work function of 4.69 eV for Nb₃B₄ and B–Te nearest across (its joined cell's furthest atom, of As, moved 1.36 Å; less sure, for a negative barrier, a rearranged joined cell and the start of a reaction or of mixing)", "in the same DFT with Nb₃B₄ ending in B, Nb at 0.4 Å, B at 0.9 Å, Nb at 1.3 Å, which ranks 1.12 J/m² behind: electron barrier 0.16 eV, hole barrier −0.04 eV, dipole −0.17 eV and work of separation 1.17 J/m², with a bare work function of 4.34 eV for Nb₃B₄ and B–Te nearest across (its joined cell's furthest atom, of Te, moved 1.35 Å; less sure, for charge in r²SCAN's own bands, a negative barrier and a rearranged joined cell)"], "bonding": "shortest distance across 2.24 Å (B–Te, the film's atom first); contacts within 1.17 times their covalent radii and 0.7 Å of both atoms' shortest: B–Te 2.5 per nm² at 2.24–2.31 Å, Nb–As 3.4 per nm² at 2.70–2.77 Å, Nb–Te 14.3 per nm² at 2.74–3.01 Å", "structure": {"cell_A": [[-2.071, 10.762, 0.0], [-10.356, -3.587, 0.0], [0.0, 0.0, 48.0]], "symbols": "Te As Te Ge Te Ge Te Ge Te Ge Te As Te Te As Te Ge Te Ge Te Ge Te Ge Te As Te Te As Te Ge Te Ge Te Ge Te Ge Te As Te Te As Te Ge Te Ge Te Ge Te Ge Te As Te Te As Te Ge Te Ge Te Ge Te Ge Te As Te Te As Te Ge Te Ge Te Ge Te Ge Te As Te Te As Te Ge Te Ge Te Ge Te Ge Te As Te Te As Te Ge Te Ge Te Ge Te Ge Te As Te B Nb B Nb B B Nb B Nb B Nb B B Nb B Nb B Nb B B Nb B Nb B Nb B B Nb B Nb B Nb B B Nb B Nb B Nb B B Nb B Nb B Nb B B Nb B Nb B Nb B B Nb B Nb B Nb B B Nb B Nb B Nb B B Nb B Nb B Nb B B Nb B Nb B Nb B B Nb B Nb B Nb B B Nb B Nb B Nb B B Nb B Nb B Nb B B Nb B Nb B Nb B B Nb B Nb B Nb B B Nb B Nb B Nb B B Nb B Nb B Nb B B Nb B Nb B Nb B B Nb", "substrate_atoms": 104, "positions_from_the_learned_potential_A": [[-4.14, 0.0, 6.55], [-8.28, 2.39, 8.09], [-6.21, 1.2, 9.92], [-8.28, 0.0, 11.59], [-8.28, 2.39, 13.38], [-6.21, 1.2, 15.1], [-8.28, 0.0, 16.86], [-8.28, 2.39, 18.62], [-6.21, 1.2, 20.33], [-6.21, 3.59, 22.13], [-8.22, 2.35, 23.75], [-6.2, 1.18, 25.14], [-9.57, 3.13, 27.42], [-6.21, 3.59, 6.55], [-10.35, 5.98, 8.09], [-8.28, 4.78, 9.92], [-10.36, 3.59, 11.59], [-10.36, 5.98, 13.38], [-8.28, 4.78, 15.1], [-10.36, 3.59, 16.86], [-10.36, 5.98, 18.62], [-8.28, 4.78, 20.33], [-8.28, 7.17, 22.13], [-10.45, 6.02, 23.82], [-8.07, 4.74, 25.82], [-11.26, 6.13, 28.83], [-10.35, -3.59, 6.55], [-4.14, 2.39, 8.09], [-2.07, 1.2, 9.92], [-4.14, 0.0, 11.59], [-4.14, 2.39, 13.38], [-2.07, 1.2, 15.1], [-4.14, 0.0, 16.86], [-4.14, 2.39, 18.62], [-2.07, 1.2, 20.33], [-2.07, 3.59, 22.13], [-4.18, 2.35, 23.82], [-0.34, 1.53, 27.62], [-5.82, 2.97, 28.39], [-2.07, 3.59, 6.55], [-6.21, 5.98, 8.09], [-4.14, 4.78, 9.92], [-6.21, 3.59, 11.59], [-6.21, 5.98, 13.38], [-4.14, 4.78, 15.1], [-6.21, 3.59, 16.86], [-6.21, 5.98, 18.62], [-4.14, 4.78, 20.33], [-4.14, 7.17, 22.13], [-6.17, 6.0, 23.7], [-5.55, 4.71, 26.17], [-8.19, 6.72, 27.67], [-4.14, 7.18, 6.55], [-6.21, -1.2, 8.09], [-6.21, 8.37, 9.92], [-8.28, 7.17, 11.59], [-6.21, -1.2, 13.38], [-6.21, 8.37, 15.1], [-8.28, 7.17, 16.86], [-6.21, -1.2, 18.62], [-6.21, 8.37, 20.33], [-4.14, -0.0, 22.13], [-6.2, -1.14, 23.81], [-5.65, 6.7, 27.61], [-7.55, -0.04, 28.39], [-8.28, 7.18, 6.55], [-10.35, -1.2, 8.09], [-8.28, -2.39, 9.92], [-10.36, -3.59, 11.59], [-10.36, -1.2, 13.38], [-8.28, -2.39, 15.1], [0.0, 0.0, 16.86], [-10.36, -1.2, 18.62], [-8.28, -2.39, 20.33], [-8.28, -0.0, 22.13], [-10.35, -1.24, 23.7], [-8.92, -1.14, 26.17], [-1.63, 3.72, 27.68], [-8.28, 0.0, 6.55], [-2.07, 5.98, 8.09], [-10.35, 1.2, 9.92], [-2.07, 3.59, 11.59], [-2.07, 5.98, 13.38], [-10.36, 1.2, 15.1], [-2.07, 3.59, 16.86], [-2.07, 5.98, 18.62], [-10.36, 1.2, 20.33], [-10.36, 3.59, 22.13], [-2.15, 6.05, 23.82], [-10.22, 1.02, 25.82], [-2.66, 6.68, 28.83], [-10.35, 3.59, 6.55], [-4.14, 9.57, 8.09], [-2.07, 8.37, 9.92], [-4.14, 7.17, 11.59], [-4.14, 9.57, 13.38], [-2.07, 8.37, 15.1], [-4.14, 7.17, 16.86], [-4.14, 9.57, 18.62], [-2.07, 8.37, 20.33], [-2.07, 10.76, 22.13], [-4.11, 9.55, 23.83], [-2.1, 8.39, 25.15], [-3.24, -0.53, 28.17], [-10.47, 1.74, 41.45], [-8.21, 2.34, 41.12], [-7.55, 0.05, 40.68], [-5.33, -1.23, 40.39], [-10.1, 1.52, 39.8], [-8.6, 0.66, 39.42], [-6.32, 1.26, 39.12], [-11.24, 2.18, 38.58], [-8.85, 2.72, 38.14], [-8.09, 0.37, 37.71], [-5.93, -0.89, 37.19], [-10.73, 1.89, 36.81], [-9.2, 1.01, 36.41], [-6.95, 1.63, 36.04], [-4.78, 0.36, 35.49], [-9.43, 3.05, 35.08], [-8.69, 0.72, 34.67], [-6.54, -0.53, 34.14], [-11.33, 2.24, 33.75], [-9.8, 1.35, 33.36], [-7.54, 1.96, 32.95], [-5.4, 0.72, 32.49], [-10.03, 3.4, 32.0], [-9.28, 1.05, 31.6], [-7.1, -0.23, 31.07], [-4.87, 0.42, 30.86], [-10.41, 1.69, 30.42], [-8.27, 2.38, 29.84], [-8.82, 4.61, 41.45], [-6.55, 5.21, 41.12], [-5.89, 2.92, 40.68], [-3.68, 1.64, 40.39], [-8.44, 4.39, 39.8], [-6.94, 3.53, 39.42], [-4.66, 4.13, 39.12], [-9.59, 5.05, 38.58], [-7.19, 5.59, 38.14], [-6.43, 3.24, 37.71], [-4.27, 1.98, 37.19], [-9.07, 4.76, 36.81], [-7.55, 3.88, 36.41], [-5.29, 4.5, 36.04], [-3.13, 3.23, 35.49], [-7.78, 5.92, 35.08], [-7.04, 3.58, 34.67], [-4.88, 2.33, 34.14], [-9.67, 5.1, 33.75], [-8.15, 4.21, 33.36], [-5.89, 4.82, 32.95], [-3.75, 3.58, 32.5], [-8.39, 6.28, 32.03], [-7.62, 3.92, 31.6], [-5.42, 2.67, 31.07], [-3.21, 3.27, 30.86], [-8.75, 4.58, 30.42], [-6.66, 5.32, 29.83], [-1.77, 2.46, 41.45], [-9.86, -0.53, 41.12], [-9.21, -2.82, 40.68], [-9.06, 6.67, 40.39], [-1.4, 2.24, 39.8], [-10.25, -2.21, 39.42], [-7.98, -1.61, 39.12], [-2.55, 2.9, 38.58], [-10.51, -0.15, 38.14], [-9.75, -2.5, 37.71], [-9.66, 7.01, 37.19], [-2.03, 2.6, 36.81], [-0.51, 1.73, 36.41], [-8.6, -1.24, 36.04], [-8.51, 8.25, 35.49], [-0.73, 3.77, 35.08], [-10.35, -2.15, 34.67], [-10.27, 7.36, 34.12], [-2.62, 2.94, 33.79], [-1.1, 2.07, 33.37], [-9.19, -0.89, 32.95], [-7.05, -2.14, 32.5], [-1.35, 4.12, 32.03], [-0.59, 1.8, 31.62], [-8.73, -3.0, 31.05], [-8.58, 8.31, 30.86], [-1.77, 2.43, 30.46], [-10.01, -0.48, 29.83], [-7.16, 7.48, 41.45], [-4.89, 8.08, 41.12], [-4.24, 5.79, 40.68], [-2.02, 4.51, 40.39], [-6.78, 7.26, 39.8], [-5.28, 6.4, 39.42], [-3.01, 7.0, 39.12], [-7.93, 7.92, 38.58], [-5.54, 8.46, 38.14], [-4.78, 6.11, 37.71], [-2.61, 4.85, 37.19], [-7.41, 7.63, 36.81], [-5.89, 6.75, 36.41], [-3.63, 7.37, 36.04], [-1.47, 6.1, 35.49], [-6.11, 8.79, 35.09], [-5.38, 6.45, 34.67], [-3.22, 5.21, 34.12], [-8.01, 7.97, 33.79], [-6.49, 7.08, 33.37], [-4.23, 7.69, 32.93], [-2.11, 6.47, 32.41], [-6.72, 9.14, 32.04], [-5.99, 6.78, 31.62], [-3.85, 5.46, 31.05], [-1.52, 6.11, 30.75], [-7.14, 7.49, 30.46], [-4.98, 8.03, 29.89], [-3.43, -0.41, 41.45], [-1.16, 0.19, 41.12], [-2.58, 8.66, 40.68], [-10.72, 3.8, 40.39], [-3.06, -0.63, 39.8], [-3.62, 9.27, 39.42], [-11.71, 6.28, 39.12], [-4.2, 0.03, 38.58], [-1.81, 0.57, 38.14], [-3.12, 8.98, 37.71], [-11.31, 4.14, 37.19], [-3.68, -0.27, 36.81], [-4.23, 9.62, 36.41], [-1.98, 10.24, 36.04], [-10.17, 5.38, 35.49], [-2.39, 0.89, 35.09], [-3.72, 9.32, 34.66], [-1.56, 8.07, 34.1], [-4.27, 0.07, 33.78], [-2.75, -0.81, 33.35], [-2.57, 10.58, 32.94], [-10.8, 5.76, 32.41], [-3.0, 1.24, 32.04], [-4.31, 9.66, 31.55], [-2.19, 8.44, 31.02], [-10.2, 5.43, 30.75], [-3.44, -0.41, 30.38], [-1.16, 0.29, 29.89]], "relaxed_positions_A": [[-4.14, 0.0, 6.55], [-8.28, 2.39, 8.09], [-6.21, 1.2, 9.92], [-8.28, 0.0, 11.59], [-8.28, 2.39, 13.38], [-6.21, 1.2, 15.1], [-8.28, 0.0, 16.86], [-8.28, 2.39, 18.62], [-6.21, 1.2, 20.33], [-6.21, 3.59, 22.13], [-8.22, 2.35, 23.76], [-6.18, 1.17, 25.04], [-9.58, 3.14, 27.39], [-6.21, 3.59, 6.55], [-10.35, 5.98, 8.09], [-8.28, 4.78, 9.92], [-10.36, 3.59, 11.59], [-10.36, 5.98, 13.38], [-8.28, 4.78, 15.1], [-10.36, 3.59, 16.86], [-10.36, 5.98, 18.62], [-8.28, 4.78, 20.33], [-8.28, 7.17, 22.13], [-10.43, 6.01, 23.84], [-8.09, 4.78, 25.8], [-11.26, 6.16, 28.84], [-10.35, -3.59, 6.55], [-4.14, 2.39, 8.09], [-2.07, 1.2, 9.92], [-4.14, 0.0, 11.59], [-4.14, 2.39, 13.38], [-2.07, 1.2, 15.1], [-4.14, 0.0, 16.86], [-4.14, 2.39, 18.62], [-2.07, 1.2, 20.33], [-2.07, 3.59, 22.13], [-4.13, 2.35, 23.85], [-0.36, 1.58, 27.63], [-5.82, 2.94, 28.37], [-2.07, 3.59, 6.55], [-6.21, 5.98, 8.09], [-4.14, 4.78, 9.92], [-6.21, 3.59, 11.59], [-6.21, 5.98, 13.38], [-4.14, 4.78, 15.1], [-6.21, 3.59, 16.86], [-6.21, 5.98, 18.62], [-4.14, 4.78, 20.33], [-4.14, 7.17, 22.13], [-6.19, 6.02, 23.67], [-5.56, 4.71, 26.15], [-8.23, 6.74, 27.7], [-4.14, 7.18, 6.55], [-6.21, -1.2, 8.09], [-6.21, 8.37, 9.92], [-8.28, 7.17, 11.59], [-6.21, -1.2, 13.38], [-6.21, 8.37, 15.1], [-8.28, 7.17, 16.86], [-6.21, -1.2, 18.62], [-6.21, 8.37, 20.33], [-4.14, 0.0, 22.13], [-6.18, -1.19, 23.85], [-5.69, 6.69, 27.63], [-7.53, -0.02, 28.37], [-8.28, 7.18, 6.55], [-10.35, -1.2, 8.09], [-8.28, -2.39, 9.92], [-10.36, -3.59, 11.59], [-10.36, -1.2, 13.38], [-8.28, -2.39, 15.1], [0.0, 0.0, 16.86], [-10.36, -1.2, 18.62], [-8.28, -2.39, 20.33], [-8.28, 0.0, 22.13], [-10.37, -1.24, 23.67], [-8.92, -1.13, 26.15], [-1.67, 3.76, 27.7], [-8.28, 0.0, 6.55], [-2.07, 5.98, 8.09], [-10.35, 1.2, 9.92], [-2.07, 3.59, 11.59], [-2.07, 5.98, 13.38], [-10.36, 1.2, 15.1], [-2.07, 3.59, 16.86], [-2.07, 5.98, 18.62], [-10.36, 1.2, 20.33], [-10.36, 3.59, 22.13], [-2.14, 6.02, 23.84], [-10.25, 1.02, 25.81], [-2.68, 6.67, 28.84], [-10.35, 3.59, 6.55], [-4.14, 9.57, 8.09], [-2.07, 8.37, 9.92], [-4.14, 7.17, 11.59], [-4.14, 9.57, 13.38], [-2.07, 8.37, 15.1], [-4.14, 7.17, 16.86], [-4.14, 9.57, 18.62], [-2.07, 8.37, 20.33], [-2.07, 10.76, 22.13], [-4.13, 9.56, 23.87], [-2.1, 8.39, 25.07], [-3.28, -0.5, 28.15], [-10.48, 1.74, 41.46], [-8.21, 2.35, 41.13], [-7.56, 0.06, 40.69], [-5.34, -1.22, 40.4], [-10.1, 1.53, 39.82], [-8.6, 0.66, 39.43], [-6.33, 1.26, 39.13], [-11.25, 2.19, 38.59], [-8.86, 2.72, 38.15], [-8.1, 0.37, 37.72], [-5.93, -0.88, 37.2], [-10.73, 1.89, 36.82], [-9.21, 1.01, 36.42], [-6.95, 1.63, 36.06], [-4.79, 0.36, 35.5], [-9.44, 3.05, 35.1], [-8.7, 0.72, 34.68], [-6.55, -0.53, 34.14], [-11.32, 2.24, 33.75], [-9.8, 1.36, 33.37], [-7.54, 1.96, 32.96], [-5.4, 0.72, 32.49], [-10.03, 3.4, 32.0], [-9.28, 1.06, 31.6], [-7.11, -0.21, 31.07], [-4.88, 0.42, 30.85], [-10.42, 1.69, 30.41], [-8.26, 2.37, 29.84], [-8.82, 4.61, 41.46], [-6.56, 5.22, 41.13], [-5.9, 2.93, 40.69], [-3.68, 1.65, 40.4], [-8.45, 4.4, 39.82], [-6.95, 3.53, 39.43], [-4.67, 4.13, 39.13], [-9.59, 5.06, 38.59], [-7.2, 5.59, 38.15], [-6.44, 3.24, 37.72], [-4.28, 1.99, 37.2], [-9.08, 4.76, 36.82], [-7.55, 3.88, 36.42], [-5.3, 4.5, 36.06], [-3.13, 3.23, 35.5], [-7.78, 5.92, 35.1], [-7.05, 3.59, 34.68], [-4.89, 2.34, 34.14], [-9.67, 5.1, 33.75], [-8.15, 4.22, 33.37], [-5.89, 4.82, 32.97], [-3.74, 3.58, 32.49], [-8.38, 6.28, 32.03], [-7.63, 3.91, 31.6], [-5.44, 2.67, 31.07], [-3.2, 3.28, 30.82], [-8.74, 4.59, 30.41], [-6.65, 5.32, 29.83], [-1.78, 2.46, 41.46], [-9.87, -0.52, 41.13], [-9.21, -2.81, 40.69], [-9.07, 6.67, 40.4], [-1.41, 2.24, 39.82], [-10.26, -2.21, 39.43], [-7.98, -1.61, 39.13], [-2.55, 2.91, 38.59], [-10.51, -0.15, 38.15], [-9.76, -2.5, 37.72], [-9.66, 7.01, 37.2], [-2.03, 2.61, 36.82], [-0.51, 1.73, 36.42], [-8.61, -1.24, 36.06], [-8.52, 8.25, 35.5], [-0.73, 3.78, 35.1], [-10.36, -2.15, 34.68], [-10.27, 7.36, 34.13], [-2.62, 2.95, 33.78], [-1.1, 2.07, 33.37], [-9.2, -0.9, 32.97], [-7.05, -2.14, 32.49], [-1.34, 4.11, 32.03], [-0.59, 1.8, 31.61], [-8.77, -3.0, 31.1], [-8.59, 8.3, 30.82], [-1.78, 2.45, 30.41], [-10.0, -0.49, 29.83], [-7.17, 7.48, 41.46], [-4.9, 8.09, 41.13], [-4.24, 5.8, 40.69], [-2.03, 4.52, 40.4], [-6.79, 7.27, 39.82], [-5.29, 6.4, 39.43], [-3.01, 7.0, 39.13], [-7.94, 7.93, 38.59], [-5.54, 8.46, 38.15], [-4.78, 6.11, 37.72], [-2.62, 4.86, 37.2], [-7.42, 7.63, 36.82], [-5.9, 6.75, 36.42], [-3.64, 7.37, 36.06], [-1.48, 6.1, 35.5], [-6.12, 8.79, 35.09], [-5.39, 6.46, 34.68], [-3.23, 5.21, 34.13], [-8.01, 7.97, 33.78], [-6.49, 7.09, 33.37], [-4.24, 7.7, 32.94], [-2.11, 6.46, 32.4], [-6.74, 9.15, 32.03], [-6.0, 6.78, 31.61], [-3.86, 5.5, 31.1], [-1.51, 6.12, 30.75], [-7.15, 7.49, 30.41], [-4.99, 8.05, 29.86], [-3.44, -0.41, 41.46], [-1.17, 0.19, 41.13], [-2.59, 8.66, 40.69], [-10.73, 3.8, 40.4], [-3.06, -0.63, 39.82], [-3.63, 9.27, 39.43], [-11.71, 6.28, 39.13], [-4.21, 0.04, 38.59], [-1.81, 0.57, 38.15], [-3.13, 8.98, 37.72], [-11.32, 4.14, 37.2], [-3.69, -0.26, 36.82], [-4.24, 9.62, 36.42], [-1.98, 10.24, 36.06], [-10.18, 5.38, 35.5], [-2.39, 0.9, 35.09], [-3.73, 9.33, 34.66], [-1.57, 8.08, 34.1], [-4.28, 0.08, 33.78], [-2.77, -0.8, 33.34], [-2.57, 10.58, 32.94], [-10.8, 5.76, 32.4], [-3.01, 1.26, 32.03], [-4.32, 9.67, 31.53], [-2.18, 8.43, 31.03], [-10.19, 5.42, 30.75], [-3.46, -0.4, 30.38], [-1.18, 0.29, 29.86]], "largest_force_eV_per_A": 0.012}, "notes_on_the_results": {"warnings": ["Spin–orbit coupling may close or invert Ge₄As₂Te₇'s gap, so its edges may be out by a few tenths of an eV.", "The Fermi level has reached r²SCAN's own valence band, whose carriers hold it back, so the barriers are less sure. The edges are read just behind the relaxed atoms.", "A negative barrier's size isn't reliable, since the edges were corrected after the charge had settled, and the k-mesh misses the band's extremum. It means that there is little or no barrier, and that the other is about the gap.", "The joined cell has rearranged, moving an atom of As in Ge₄As₂Te₇ by 2.6 Å, and another search could end elsewhere.", "The crystals have begun to react or mix, and the values include that. These atoms have lost at least half of their shortest bonds to their own crystal, and are bonded to the other: 2 Te of Ge₄As₂Te₇ (from As to B), 2 As of Ge₄As₂Te₇ (from Te to Nb) and 2 Te of Ge₄As₂Te₇ (from As to Nb).", "The comparison with measurements had no search of the whole zone, and took every spin–orbit shift from r²SCAN, so it doesn't test how the edges of Ge₄As₂Te₇ are found here."]}, "run_times": ["structure search with the learned potential PET-MAD and D3 (244 atoms): 615 s on 16 vCPUs (AMD EPYC).", "r²SCAN+rVV10 potentials and edges of a bulk crystal in our DFT code (13 atoms): 8 s on 16 vCPUs (AMD EPYC).", "HSE06 band edges of a bulk crystal in our DFT code (13 atoms): 43 s on 16 vCPUs (AMD EPYC).", "r²SCAN+rVV10 relaxation of a slab in our DFT code, 7 runs (104 to 244 atoms): 75 to 2,129 s each on 16 vCPUs (AMD EPYC, Intel Xeon).", "r²SCAN+rVV10 single point of a slab in our DFT code, 3 runs (244 atoms): 364 to 890 s each on 60 vCPUs (Intel Xeon).", "r²SCAN+rVV10 single point of a slab in our DFT code, 4 runs (104 to 140 atoms): 78 to 182 s each on 16 vCPUs (AMD EPYC, Intel Xeon).", "HSE06 band edges of Ge₄As₂Te₇, at listed points and over the zone, in our DFT code (13 atoms): 103 s on 16 vCPUs (AMD EPYC).", "HSE06 band edges of Ge₄As₂Te₇ over the zone, without and with spin–orbit coupling, each started from r²SCAN, in our DFT code (13 atoms): 436 s on 16 vCPUs (Intel Xeon)."]}